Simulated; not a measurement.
{"series": "Wet etching by OH⁻ with N(CH₃)₄⁺, with 3 further water molecules: SiF₃ bound to another Si through O", "what_changes": "the group that leaves", "about": "These values are gathered from the members' own records, and the series may have further members that aren't given here. A pair of members is compared in the methods that have both. The methods disagree on it if two put it in opposite orders, each by more than any stated margin, and it's otherwise too close to tell if one is within that margin. Signs are counted likewise. A percentage is null where the mean size is within the margin. Agreement between methods doesn't show that they're right.", "quantities": [{"quantity": "the free-energy barrier at 25 °C, in kJ/mol, as the largest rise from the separate reactants, their complex or an intermediate", "methods_and_checks": ["Each cluster is a free molecule, whose name gives the bond that breaks after a dash, or as atoms 1 and 2 of its SMILES, and one step's rate isn't a film's etch rate. The functionals' values are def2-TZVPD single points by PySCF 2.15.1, in SMD water unless another continuum is named, on B3LYP-D4's structures, which a learned potential proposed, and with B3LYP-D4's vibrations. Any CCSD(T) is Psi4 1.11's DLPNO, with MP2's correction to the basis limit and ωB97M-V's solvation. The separate reactants are the cluster alone, and the etchant with its waters, each at 1 mol/L but for water, which is pure. Every method's barrier is along the path whose top is the lowest found by ωB97M-V, though it may start from a minimum beside that path, and every method's highest free energy is on that same path, which needn't be the lowest by the other methods. These calculations missed their check against measurements. ωB97M-V's barriers are 13 kJ/mol (17%) off on average for molecules in water, and order 49 of 53 clearly different pairs rightly, but its differences are about as far off as the measured ones are large. Against films' etch rates it's 27 kJ/mol (30%) off for Si, Ge and their compounds, and 44 (54%) too low for metals' oxides. It orders only 24 of 35 clear pairs of films rightly, and wrongly makes nitride faster than silica in dilute HF, and Ge slower than Si in H₂O₂.", "Water's own path also runs in such a bath, so a barrier above water's doesn't mean that this etchant slows the step.", "The etchant's parts start together, and the cost of bringing them together from a dilute bath is left out."], "members": [{"member": "SiF₃–OSiH₃", "note": "Associative. Its zero leaves out the coming together of C₄H₁₂N⁺ and OH⁻ from a dilute bath, whose free energy is +6 kJ/mol by ωB97M-V at 1 mol/L, from three waters round each.", "ωB97M-V": 71.8, "PBE0-D3(BJ)": 68.9, "r²SCAN-D4": 60.1, "LC-ωPBE-D3(BJ)": 68.0, "ωB97M-V in C-PCM": 71.3}, {"member": "SiF₃–OSi(OH)₃", "note": "Associative. Its zero leaves out the coming together of C₄H₁₂N⁺ and OH⁻ from a dilute bath, whose free energy is +6 kJ/mol by ωB97M-V at 1 mol/L, from three waters round each. Its record lists a doubt.", "ωB97M-V": 69.3, "PBE0-D3(BJ)": 67.5, "r²SCAN-D4": 58.1, "LC-ωPBE-D3(BJ)": 64.3, "ωB97M-V in C-PCM": 78.4}], "agreement": {"margin": 4.0, "all methods": {"on_each_member's_sign": {"agree": 2, "disagree": 0}, "on_each_pair's_order": {"agree": 0, "disagree": 0, "too_close_to_tell": 1}}, "PBE0-D3(BJ) against ωB97M-V": {"on_each_member's_sign": {"agree": 2, "disagree": 0}, "on_each_pair's_order": {"agree": 0, "disagree": 0, "too_close_to_tell": 1}, "mean_difference": -2.35, "mean_absolute_difference_as_percent_of_the_mean_size": 3.3, "mean_absolute_difference_in_changes_between_members_as_percent_of_their_mean_size": null}, "r²SCAN-D4 against ωB97M-V": {"on_each_member's_sign": {"agree": 2, "disagree": 0}, "on_each_pair's_order": {"agree": 0, "disagree": 0, "too_close_to_tell": 1}, "mean_difference": -11.4, "mean_absolute_difference_as_percent_of_the_mean_size": 16.2, "mean_absolute_difference_in_changes_between_members_as_percent_of_their_mean_size": null}, "LC-ωPBE-D3(BJ) against ωB97M-V": {"on_each_member's_sign": {"agree": 2, "disagree": 0}, "on_each_pair's_order": {"agree": 0, "disagree": 0, "too_close_to_tell": 1}, "mean_difference": -4.4, "mean_absolute_difference_as_percent_of_the_mean_size": 6.2, "mean_absolute_difference_in_changes_between_members_as_percent_of_their_mean_size": null}, "ωB97M-V in C-PCM against ωB97M-V": {"on_each_member's_sign": {"agree": 2, "disagree": 0}, "on_each_pair's_order": {"agree": 0, "disagree": 0, "too_close_to_tell": 1}, "mean_difference": 4.3, "mean_absolute_difference_as_percent_of_the_mean_size": 6.8, "mean_absolute_difference_in_changes_between_members_as_percent_of_their_mean_size": null}}}, {"quantity": "the path's highest free energy above the separate reactants at 25 °C, in kJ/mol", "methods_and_checks": ["Each cluster is a free molecule, whose name gives the bond that breaks after a dash, or as atoms 1 and 2 of its SMILES, and one step's rate isn't a film's etch rate. The functionals' values are def2-TZVPD single points by PySCF 2.15.1, in SMD water unless another continuum is named, on B3LYP-D4's structures, which a learned potential proposed, and with B3LYP-D4's vibrations. Any CCSD(T) is Psi4 1.11's DLPNO, with MP2's correction to the basis limit and ωB97M-V's solvation. The separate reactants are the cluster alone, and the etchant with its waters, each at 1 mol/L but for water, which is pure. Every method's barrier is along the path whose top is the lowest found by ωB97M-V, though it may start from a minimum beside that path, and every method's highest free energy is on that same path, which needn't be the lowest by the other methods. These calculations missed their check against measurements. ωB97M-V's barriers are 13 kJ/mol (17%) off on average for molecules in water, and order 49 of 53 clearly different pairs rightly, but its differences are about as far off as the measured ones are large. Against films' etch rates it's 27 kJ/mol (30%) off for Si, Ge and their compounds, and 44 (54%) too low for metals' oxides. It orders only 24 of 35 clear pairs of films rightly, and wrongly makes nitride faster than silica in dilute HF, and Ge slower than Si in H₂O₂.", "Water's own path also runs in such a bath, so a barrier above water's doesn't mean that this etchant slows the step.", "The etchant's parts start together, and the cost of bringing them together from a dilute bath is left out."], "members": [{"member": "SiF₃–OSiH₃", "ωB97M-V": 30.2, "PBE0-D3(BJ)": 30.6, "r²SCAN-D4": 28.1, "LC-ωPBE-D3(BJ)": 31.3, "ωB97M-V in C-PCM": 37.4}, {"member": "SiF₃–OSi(OH)₃", "ωB97M-V": -27.3, "PBE0-D3(BJ)": -21.7, "r²SCAN-D4": -31.0, "LC-ωPBE-D3(BJ)": -26.2, "ωB97M-V in C-PCM": -27.3}], "agreement": {"margin": 4.0, "all methods": {"on_each_member's_sign": {"agree": 2, "disagree": 0}, "on_each_pair's_order": {"agree": 1, "disagree": 0}}, "PBE0-D3(BJ) against ωB97M-V": {"on_each_member's_sign": {"agree": 2, "disagree": 0}, "on_each_pair's_order": {"agree": 1, "disagree": 0}, "mean_difference": 3.0, "mean_absolute_difference_as_percent_of_the_mean_size": 10.4, "mean_absolute_difference_in_changes_between_members_as_percent_of_their_mean_size": 9.0}, "r²SCAN-D4 against ωB97M-V": {"on_each_member's_sign": {"agree": 2, "disagree": 0}, "on_each_pair's_order": {"agree": 1, "disagree": 0}, "mean_difference": -2.9, "mean_absolute_difference_as_percent_of_the_mean_size": 10.1, "mean_absolute_difference_in_changes_between_members_as_percent_of_their_mean_size": 2.8}, "LC-ωPBE-D3(BJ) against ωB97M-V": {"on_each_member's_sign": {"agree": 2, "disagree": 0}, "on_each_pair's_order": {"agree": 1, "disagree": 0}, "mean_difference": 1.1, "mean_absolute_difference_as_percent_of_the_mean_size": 3.8, "mean_absolute_difference_in_changes_between_members_as_percent_of_their_mean_size": 0.0}, "ωB97M-V in C-PCM against ωB97M-V": {"on_each_member's_sign": {"agree": 2, "disagree": 0}, "on_each_pair's_order": {"agree": 1, "disagree": 0}, "mean_difference": 3.6, "mean_absolute_difference_as_percent_of_the_mean_size": 12.5, "mean_absolute_difference_in_changes_between_members_as_percent_of_their_mean_size": 12.5}}}]}